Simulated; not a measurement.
{"formula": "Sc20Si12C", "space_group": "P2/m", "property": "plasma frequency and Fermi velocity", "method": {"name": "r²SCAN", "program": "The DFT code and BoltzTraP2 26.3.1", "known_error": "In our tests on 28 metals, its plasma frequencies missed the measured ones by 13% in the median and were mostly too high, most of all in the magnets Fe and FeSn, at 1.7 and 2.6 times the measured."}, "notes": ["BoltzTraP2 interpolated the bands from 1930 irreducible k-points. The sums over the Fermi surface are at 300 K, without spin–orbit coupling. The plasma frequency is Drude's, unscreened. All electrons are taken to have one mean free path λ, which isn't calculated. Correlations that make electrons heavier are left out."], "structure": {"cell": {"a": 5.85, "b": 13.668, "c": 7.895, "beta": 90.02}, "sites": [["Sc", "2i", 0, 0.3357, 0], ["Sc", "2j", 0.5, 0.3312, 0], ["Sc", "2k", 0, 0.1697, 0.5], ["Sc", "2l", 0.5, 0.1643, 0.5], ["Sc", "2m", 0.2268, 0, 0.7659], ["Sc", "2n", 0.2521, 0.5, 0.2577], ["Sc", "4o", 0.2269, 0.1174, 0.1178], ["Sc", "4o", 0.2518, 0.3794, 0.6202], ["Si", "2m", 0.2402, 0, 0.4001], ["Si", "2n", 0.2556, 0.5, 0.8946], ["Si", "4o", 0.2461, 0.1999, 0.8005], ["Si", "4o", 0.2525, 0.303, 0.3025], ["C", "1a", 0, 0, 0]], "relaxed_in": "r²SCAN", "starting_structure": "a guess, made by putting other elements into another crystal's structure, and relaxing or resizing it with learned potentials"}, "values": {"plasma_frequency_eV": 1.59, "rms_fermi_velocity_1e5_m_per_s": 1.82, "resistivity_times_mean_free_path_1e-16_ohm_m2": 37.8, "lowest_plasma_frequency_eV": 1.37, "highest_plasma_frequency_eV": 1.8, "resistivity_times_mean_free_path_along_best_axis_1e-16_ohm_m2": 27.6, "resistivity_times_mean_free_path_along_worst_axis_1e-16_ohm_m2": 53.7}, "ground_state": {"method": "r²SCAN", "program": "dft", "energy_above_hull_meV_per_atom": 2, "magnetic_order": "none"}, "notes_on_the_results": {"notes": ["The plasma frequency is 1.80 eV along a, 1.57 along c and 1.37 along b, with a root mean square of 1.59. On their own k-mesh, these sums have 0.56 states per eV and atom at the Fermi level.", "The resistivity times λ is 27.6 × 10⁻¹⁶ Ω m² along a, 40.8 along c and 53.7 along b, with a harmonic mean of 37.8."]}, "run_times": {"this_property": ["r²SCAN single point with band energies, 11 runs (33 atoms, 80 k-points): from 41 s (bands at 267 k-points) to 4.0 min (bands at 643 k-points) on 16 vCPUs, summing to 22 min.", "BoltzTraP2, band interpolation and Boltzmann transport, 5 runs (33 atoms): from 2 s (11 bands, 42 irreducible k-points) to 18 s (12 bands, 1,930 irreducible k-points) on 4 vCPUs (AMD EPYC), summing to 30 s.", "Together these used 5.9 vCPU-hours."]}}